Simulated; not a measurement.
{"series": "Adsorption of MeSO3H on bare oxides", "what_changes": "the oxide", "about": "These values are gathered from the members' own records, and the series may have further members that aren't given here. A pair of members is compared in the methods that have both. The methods disagree on it if two put it in opposite orders, each by more than any stated margin, and it's otherwise too close to tell if one is within that margin. Signs are counted likewise. A percentage is null where the mean size is within the margin. Agreement between methods doesn't show that they're right.", "quantities": [{"quantity": "adsorption energy, in eV", "methods_and_checks": ["Plane-wave PAW DFT, with one adsorbate in a periodic slab's cell. A learned potential proposed the poses, r²SCAN+rVV10 relaxed the best, and the other functionals took its lowest structure, which they relaxed again on metals and left as it was elsewhere, so another form may be lower in them. Each value is for the lowest structure found in which the adsorbate stays whole, counted from the clean slab and the free adsorbate, and is negative for binding. A member that reacted in every start, or in effect in its lowest structure, is missing. Reactions weren't searched for and no barrier was calculated, so a member with no remark on a lower product may be only metastable too. Members can also differ in their cell, as each one's coverage shows, and unlike surfaces in their slab's thickness and in how fully they're ended."], "members": [{"member": "bare Cu₂O(111)", "note": "0.8 per nm²; O bonded to the surface's Cu at 1.89 Å, hydrogen-bonded; counted from a metastable form of the clean slab; its class is unchecked against measurements; its own record has a doubt. ", "r²SCAN+rVV10": -1.28, "rev-vdW-DF2": -1.05, "RPBE-D3": -1.06, "HSE06-D3": -1.35, "ωB97M-V": -1.3}, {"member": "bare α-MoO₃(010)", "note": "0.8 per nm²; hydrogen-bonded; its class is unchecked against measurements", "r²SCAN+rVV10": -0.61, "rev-vdW-DF2": -0.45, "RPBE-D3": -0.44, "HSE06-D3": -0.56, "ωB97M-V": -0.6}, {"member": "bare monoclinic WO₃(001)", "note": "0.9 per nm²; O bonded to the surface's W at 2.25 Å, hydrogen-bonded; its class is unchecked against measurements", "r²SCAN+rVV10": -1.47, "rev-vdW-DF2": -1.23, "RPBE-D3": -0.85, "HSE06-D3": -1.28, "ωB97M-V": -1.44}], "agreement": {"margin": 0.05, "all methods": {"on_each_member's_sign": {"agree": 3, "disagree": 0}, "on_each_pair's_order": {"agree": 2, "disagree": 1}}, "rev-vdW-DF2 against r²SCAN+rVV10": {"on_each_member's_sign": {"agree": 3, "disagree": 0}, "on_each_pair's_order": {"agree": 3, "disagree": 0}, "mean_difference": 0.21, "mean_absolute_difference_as_percent_of_the_mean_size": 18.8, "mean_absolute_difference_in_changes_between_members_as_percent_of_their_mean_size": 9.3}, "RPBE-D3 against r²SCAN+rVV10": {"on_each_member's_sign": {"agree": 3, "disagree": 0}, "on_each_pair's_order": {"agree": 2, "disagree": 1}, "mean_difference": 0.337, "mean_absolute_difference_as_percent_of_the_mean_size": 30.1, "mean_absolute_difference_in_changes_between_members_as_percent_of_their_mean_size": 52.3}, "HSE06-D3 against r²SCAN+rVV10": {"on_each_member's_sign": {"agree": 3, "disagree": 0}, "on_each_pair's_order": {"agree": 2, "disagree": 1}, "mean_difference": 0.0567, "mean_absolute_difference_as_percent_of_the_mean_size": 9.2, "mean_absolute_difference_in_changes_between_members_as_percent_of_their_mean_size": 30.2}, "ωB97M-V against r²SCAN+rVV10": {"on_each_member's_sign": {"agree": 3, "disagree": 0}, "on_each_pair's_order": {"agree": 3, "disagree": 0}, "mean_difference": 0.00667, "mean_absolute_difference_as_percent_of_the_mean_size": 1.8, "mean_absolute_difference_in_changes_between_members_as_percent_of_their_mean_size": 5.8}}}]}